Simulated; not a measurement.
{"material": "Fm-3m CaO(100) on P-3m1 Sm₂O₂S(0001)", "family": "junctions of semiconductors and insulators", "design": {"substrate": "Sm2O2S", "film": "CaO", "fit": 1}, "method": "One abrupt interface between two stoichiometric slabs in vacuum, at 0 K, with the film strained to the substrate. Indices are on the axes of each space group's standard setting. Each crystal was relaxed beforehand in r²SCAN+rVV10 in VASP. The learned potential PET-MAD ranked its faces and endings, and with D3 chose the arrangement, and but for magnetic metals and some other magnets set the film's thinning and inner displacements and each slab's far face, which DFT holds as they are. r²SCAN+rVV10 in our DFT code (PAW, 480 eV, dipole correction) relaxed up to 6 Å on each side of the interface, and the same atoms of each slab alone, for up to three pairs of endings. The values are those of the pair with the highest work of separation less the cost of its two cuts, which is the potential's less what the bare slabs gain in DFT. Band edges are those of the unstrained bulk crystals in HSE06, plus any spin–orbit shift from r²SCAN in VASP, lined up by the atoms' potentials in each slab's middle, and followed to the interface along any field there.", "check_against_measurements": {"summary": "The valence offsets were compared with published measurements on 103 pairs, whatever face was measured, and the conduction offsets on 40, many of them derived from measured gaps. They were 0.91 and 0.93 eV off (root mean square). Half of the valence offsets were within 0.38 eV, but 19 missed by over 1 eV, and the worst by 3.9 eV. Sorted afterwards, those with a face that is said to be made neutral by a partly filled plane, or with a warning of a field, did no better than predicting no change, and those with a gap of over 6 eV were about 1.2 eV off. The work and the dipole are unchecked. About a fifth of the library was added after this comparison: most of its magnets, ordered alloys and semimetals, every crystal of over 24 atoms, and those with Pr, Nd or a noble gas.", "properties": {"valence offset": {"bar": "missed, with a mean error in a change of 0.92 eV, against a bar of 0.35 and 1.76 for predicting no change", "least_change_taken_as_resolved": "0.95 eV"}, "conduction offset": {"bar": "missed, with a mean error in a change of 0.70 eV, against a bar of 0.35 and 1.42 for predicting no change", "least_change_taken_as_resolved": "0.95 eV"}}}, "known_limit": "Where our DFT code holds a lanthanide's 4f shell in the core, it uses pslibrary's PAW files with an added f projector. That projector was set by agreement with VASP, so a repeat in VASP isn't wholly independent. Our DFT code often warns that a k-mesh, which is shifted off Γ, lacks the crystal's symmetry. For 107 bulk crystals with that warning, the HSE06 gaps were within 0.1 eV of VASP's. Its effect on the slabs is untested.", "warnings": ["The 4f electrons of Sm are held in the core, as for a trivalent atom, by pslibrary's PAW files with an added f projector that was set by agreement with VASP.", "Nothing tests whether the two crystals would react, or whether this interface could be grown. Other faces, endings or oxygen contents can give very different values."], "caution": "Some of these results are doubtful; see the notes after them.", "substrate": {"formula": "Sm2O2S", "space_group": "P-3m1", "lattice_lengths_A": [3.892, 3.892, 6.72], "face": "(0001)", "cells_in_the_ending": 1, "outer_planes_before_relaxing": "O, Sm at 0.6 Å, S at 2.5 Å", "hse06_gap_eV": 3.93, "r2scan_rvv10_gap_without_spin_orbit_coupling_eV": 3.23, "spin_orbit_coupling_included": true, "bare_ionisation_energy_eV": 5.91, "bare_electron_affinity_eV": 1.98}, "film": {"formula": "CaO", "space_group": "Fm-3m", "lattice_lengths_A": [4.793, 4.793, 4.793], "face": "(100)", "cells_in_the_ending": 1, "outer_planes_before_relaxing": "CaO, CaO at 2.4 Å", "note": "The lattice lengths are the unstrained crystal's, and the bare levels the strained film's.", "hse06_gap_eV": 5.31, "r2scan_rvv10_gap_without_spin_orbit_coupling_eV": 4.16, "spin_orbit_coupling_included": false, "bare_ionisation_energy_eV": 4.98, "bare_electron_affinity_eV": -0.33}, "fit": "6 cells of CaO(100) on 5 of Sm₂O₂S(0001), with [01-1] along [1-100], in 65.6 Å² and 171 atoms; the film is strained by −0.5% and −4.3% in the plane and +1.4% along its normal", "values": {"valence_offset_eV": -0.21, "conduction_offset_eV": 1.17, "work_of_separation_J_per_m2": 1.02, "shortest_distance_across_A": 2.33, "interface_dipole_eV": -1.13, "alignment": "straddling (type I), with the lower conduction edge in Sm₂O₂S and the higher valence edge in Sm₂O₂S"}, "standard_errors": {}, "definitions": {"valence_offset_eV": "The film's valence edge less the substrate's.", "conduction_offset_eV": "The film's conduction edge less the substrate's.", "work_of_separation_J_per_m2": "The energy to part the interface into two relaxed slabs, with the film still strained.", "shortest_distance_across_A": "The shortest distance between an atom of the substrate and one of the film.", "interface_dipole_eV": "How far joining raises the film's levels against the substrate's, from where a common vacuum level puts them."}, "search": ["the learned potential PET-MAD, with D3's dispersion, relaxed 32 placings, and has a work of separation of 1.16 J/m² for this one", "Sm₂O₂S ends, before relaxing and in one cell of its face, in O, Sm at 0.6 Å, S at 2.5 Å", "CaO ends, before relaxing and in one cell of its face, in CaO, CaO at 2.4 Å", "the potential has no spin, and was given Y in place of Sm"], "other_endings": [], "bonding": "shortest distance across 2.33 Å (Ca–O, the film's atom first); contacts within 1.17 times their covalent radii and 0.7 Å of both atoms' shortest: Ca–O 7.6 per nm² at 2.33–2.59 Å, O–Sm 6.1 per nm² at 2.57–3.03 Å, Ca–Sm 1.5 per nm² at 3.37 Å", "structure": {"cell_A": [[0.0, 6.741, 0.0], [-9.73, -3.37, 0.0], [0.0, 0.0, 50.4]], "symbols": "O Sm S Sm O O Sm S Sm O O Sm S Sm O O Sm S Sm O O Sm S Sm O O Sm S Sm O O Sm S Sm O O Sm S Sm O O Sm S Sm O O Sm S Sm O O Sm S Sm O O Sm S Sm O O Sm S Sm O O Sm S Sm O O Sm S Sm O Ca O Ca O Ca O Ca O Ca O Ca O Ca O Ca O Ca O Ca O Ca O Ca O Ca O Ca O Ca O Ca O Ca O Ca O Ca O Ca O Ca O Ca O Ca O Ca O Ca O Ca O Ca O Ca O Ca O Ca O Ca O Ca O Ca O Ca O Ca O Ca O Ca O Ca O Ca O Ca O Ca O Ca O Ca O Ca O Ca O Ca O Ca O Ca O", "substrate_atoms": 75, "positions_from_the_learned_potential_A": [[-7.78, 2.25, 6.56], [-5.84, 1.12, 7.12], [-7.79, 0.0, 8.97], [-7.79, 2.25, 10.81], [-5.84, 1.12, 11.35], [-7.78, 2.25, 13.08], [-5.84, 1.12, 13.69], [-7.78, -0.0, 15.58], [-7.78, 2.25, 17.47], [-5.84, 1.12, 18.07], [-7.78, 2.25, 19.8], [-5.84, 1.13, 20.33], [-7.78, 0.0, 22.15], [-7.83, 2.3, 24.2], [-5.91, 1.08, 24.57], [-3.89, 2.25, 6.56], [-1.95, 1.12, 7.12], [-3.89, 0.0, 8.97], [-3.9, 2.25, 10.81], [-1.95, 1.12, 11.35], [-3.89, 2.25, 13.08], [-1.95, 1.12, 13.69], [-3.89, -0.0, 15.58], [-3.89, 2.25, 17.47], [-1.95, 1.12, 18.07], [-3.89, 2.25, 19.8], [-1.95, 1.12, 20.33], [-3.89, 0.01, 22.18], [-3.95, 2.29, 23.94], [-2.05, 1.19, 24.57], [-5.84, -1.12, 6.56], [-3.89, 4.49, 7.12], [-5.84, 3.37, 8.97], [-5.84, -1.13, 10.81], [-3.89, 4.49, 11.35], [-5.84, -1.12, 13.08], [-3.89, 4.49, 13.69], [-5.84, 3.37, 15.58], [-5.84, -1.12, 17.47], [-3.89, 4.49, 18.07], [-5.84, -1.12, 19.8], [-3.89, 4.5, 20.33], [-5.85, 3.37, 22.18], [-5.78, -1.08, 23.93], [-3.82, 4.45, 24.57], [-0.0, 2.25, 6.56], [-7.79, -2.25, 7.12], [-0.0, 0.0, 8.97], [-0.0, 2.25, 10.81], [-7.78, -2.25, 11.35], [-0.0, 2.25, 13.08], [-7.78, -2.25, 13.69], [0.0, 0.0, 15.58], [-0.0, 2.25, 17.47], [-7.78, -2.25, 18.07], [-0.0, 2.25, 19.8], [-7.78, -2.24, 20.33], [-0.0, 6.72, 22.24], [-0.01, 2.31, 23.82], [-7.67, -2.19, 24.58], [-1.95, 5.62, 6.56], [-0.0, 4.49, 7.12], [-1.95, 3.37, 8.97], [-1.95, 5.62, 10.81], [-0.0, 4.49, 11.35], [-1.95, 5.62, 13.08], [-0.0, 4.49, 13.69], [-1.95, 3.37, 15.58], [-1.95, 5.62, 17.47], [-0.0, 4.49, 18.07], [-1.95, 5.62, 19.8], [-9.73, 1.12, 20.33], [-1.95, 3.38, 22.15], [-1.9, 5.67, 24.2], [-9.73, 1.02, 24.56], [-1.62, 5.89, 43.84], [-9.73, 0.83, 43.8], [-9.73, 0.84, 41.44], [-1.62, 5.89, 41.42], [-1.62, 5.89, 39.02], [-9.73, 0.84, 39.02], [-9.73, 0.84, 36.59], [-1.62, 5.89, 36.59], [-1.62, 5.89, 34.16], [-9.73, 0.84, 34.16], [-9.73, 0.84, 31.73], [-1.62, 5.89, 31.73], [-1.63, 5.88, 29.33], [-0.0, 4.26, 29.35], [-9.73, 0.82, 26.87], [-1.66, 5.85, 26.6], [-1.62, 2.52, 43.84], [-9.73, -2.54, 43.8], [-9.73, -2.54, 41.44], [-1.62, 2.52, 41.42], [-1.62, 2.52, 39.02], [-9.73, -2.53, 39.02], [-9.73, -2.53, 36.59], [-1.62, 2.52, 36.59], [-1.62, 2.52, 34.16], [-9.73, -2.53, 34.16], [-9.73, -2.53, 31.73], [-1.62, 2.52, 31.73], [-1.62, 2.53, 29.33], [-9.73, -2.59, 29.28], [-9.73, -2.49, 26.9], [-1.58, 2.54, 27.09], [-4.86, -0.85, 43.84], [-3.24, 4.2, 43.8], [-3.24, 4.21, 41.44], [-4.86, -0.85, 41.42], [-4.86, -0.85, 39.02], [-3.24, 4.21, 39.02], [-3.24, 4.21, 36.59], [-4.86, -0.85, 36.59], [-4.86, -0.85, 34.16], [-3.24, 4.21, 34.16], [-3.24, 4.21, 31.73], [-4.86, -0.85, 31.73], [-4.88, -0.85, 29.3], [-3.24, 4.23, 29.34], [-3.3, 4.2, 26.87], [-4.92, -0.86, 26.95], [-4.86, 2.52, 43.84], [-3.24, 0.83, 43.8], [-3.24, 0.84, 41.44], [-4.86, 2.52, 41.42], [-4.86, 2.52, 39.02], [-3.24, 0.84, 39.02], [-3.24, 0.84, 36.59], [-4.86, 2.52, 36.59], [-4.86, 2.52, 34.16], [-3.24, 0.84, 34.16], [-3.24, 0.84, 31.73], [-4.86, 2.52, 31.73], [-4.85, 2.52, 29.29], [-3.22, 0.81, 29.31], [-3.18, 0.86, 26.87], [-4.8, 2.51, 26.94], [-8.11, -0.85, 43.84], [-6.49, 4.2, 43.8], [-6.48, 4.21, 41.44], [-8.11, -0.85, 41.42], [-8.11, -0.85, 39.02], [-6.49, 4.21, 39.02], [-6.49, 4.21, 36.59], [-8.11, -0.85, 36.59], [-8.11, -0.85, 34.16], [-6.49, 4.21, 34.16], [-6.49, 4.21, 31.73], [-8.11, -0.85, 31.73], [-8.11, -0.84, 29.32], [-6.5, 4.18, 29.31], [-6.55, 4.23, 26.87], [-8.15, -0.83, 27.09], [-8.11, 2.52, 43.84], [-6.49, 0.83, 43.8], [-6.48, 0.84, 41.44], [-8.11, 2.52, 41.42], [-8.11, 2.52, 39.02], [-6.49, 0.84, 39.02], [-6.49, 0.84, 36.59], [-8.11, 2.52, 36.59], [-8.11, 2.52, 34.16], [-6.49, 0.84, 34.16], [-6.49, 0.84, 31.73], [-8.11, 2.52, 31.73], [-8.09, 2.51, 29.32], [-6.48, 0.86, 29.34], [-6.42, 0.83, 26.88], [-8.07, 2.48, 26.61]], "relaxed_positions_A": [[-7.78, 2.25, 6.56], [-5.84, 1.12, 7.12], [-7.79, 0.0, 8.97], [-7.79, 2.25, 10.81], [-5.84, 1.12, 11.35], [-7.78, 2.25, 13.08], [-5.84, 1.12, 13.69], [-7.78, 0.0, 15.58], [-7.78, 2.25, 17.47], [-5.84, 1.12, 18.07], [-7.78, 2.25, 19.8], [-5.84, 1.12, 20.4], [-7.78, 0.0, 22.27], [-7.83, 2.28, 24.29], [-5.92, 1.09, 24.73], [-3.89, 2.25, 6.56], [-1.95, 1.12, 7.12], [-3.89, 0.0, 8.97], [-3.9, 2.25, 10.81], [-1.95, 1.12, 11.35], [-3.89, 2.25, 13.08], [-1.95, 1.12, 13.69], [-3.89, 0.0, 15.58], [-3.89, 2.25, 17.47], [-1.95, 1.12, 18.07], [-3.89, 2.25, 19.8], [-1.95, 1.12, 20.4], [-3.88, 0.0, 22.29], [-3.96, 2.27, 24.14], [-2.02, 1.16, 24.75], [-5.84, -1.12, 6.56], [-3.89, 4.49, 7.12], [-5.84, 3.37, 8.97], [-5.84, -1.13, 10.81], [-3.89, 4.49, 11.35], [-5.84, -1.12, 13.08], [-3.89, 4.49, 13.69], [-5.84, 3.37, 15.58], [-5.84, -1.12, 17.47], [-3.89, 4.49, 18.07], [-5.84, -1.12, 19.8], [-3.89, 4.5, 20.4], [-5.85, 3.37, 22.29], [-5.77, -1.1, 24.14], [-3.81, 4.46, 24.73], [-0.0, 2.25, 6.56], [-7.79, -2.25, 7.12], [-0.0, 0.0, 8.97], [-0.0, 2.25, 10.81], [-7.78, -2.25, 11.35], [0.0, 2.25, 13.08], [-7.78, -2.25, 13.69], [0.0, 0.0, 15.58], [0.0, 2.25, 17.47], [-7.78, -2.25, 18.07], [0.0, 2.25, 19.8], [-7.78, -2.25, 20.4], [0.0, 6.72, 22.31], [-0.0, 2.28, 24.03], [-7.71, -2.21, 24.75], [-1.95, 5.62, 6.56], [-0.0, 4.49, 7.12], [-1.95, 3.37, 8.97], [-1.95, 5.62, 10.81], [0.0, 4.49, 11.35], [-1.95, 5.62, 13.08], [0.0, 4.49, 13.69], [-1.95, 3.37, 15.58], [-1.95, 5.62, 17.47], [0.0, 4.49, 18.07], [-1.95, 5.62, 19.8], [-9.73, 1.12, 20.4], [-1.95, 3.37, 22.27], [-1.9, 5.66, 24.3], [-9.73, 1.04, 24.74], [-1.62, 5.89, 43.99], [-9.73, 0.84, 43.95], [-9.73, 0.84, 41.59], [-1.62, 5.9, 41.58], [-1.62, 5.9, 39.17], [-9.73, 0.84, 39.17], [-9.73, 0.84, 36.74], [-1.62, 5.9, 36.74], [-1.62, 5.9, 34.31], [-9.73, 0.84, 34.31], [-9.73, 0.84, 31.88], [-1.62, 5.9, 31.88], [-1.63, 5.88, 29.48], [0.0, 4.25, 29.5], [-9.73, 0.83, 27.06], [-1.65, 5.86, 26.85], [-1.62, 2.52, 43.99], [-9.73, -2.53, 43.95], [-9.73, -2.53, 41.59], [-1.62, 2.53, 41.58], [-1.62, 2.53, 39.17], [-9.73, -2.53, 39.17], [-9.73, -2.53, 36.74], [-1.62, 2.53, 36.74], [-1.62, 2.53, 34.31], [-9.73, -2.53, 34.31], [-9.73, -2.53, 31.88], [-1.62, 2.53, 31.88], [-1.61, 2.54, 29.48], [-9.73, -2.57, 29.43], [-9.73, -2.5, 27.09], [-1.58, 2.56, 27.22], [-4.86, -0.85, 43.99], [-3.24, 4.21, 43.95], [-3.24, 4.21, 41.59], [-4.86, -0.84, 41.58], [-4.86, -0.84, 39.17], [-3.24, 4.21, 39.17], [-3.24, 4.21, 36.74], [-4.86, -0.84, 36.74], [-4.86, -0.84, 34.31], [-3.24, 4.21, 34.31], [-3.24, 4.21, 31.88], [-4.86, -0.84, 31.88], [-4.88, -0.84, 29.45], [-3.25, 4.23, 29.48], [-3.3, 4.21, 27.04], [-4.93, -0.85, 27.04], [-4.86, 2.52, 43.99], [-3.24, 0.84, 43.95], [-3.24, 0.84, 41.59], [-4.86, 2.53, 41.58], [-4.86, 2.53, 39.17], [-3.24, 0.84, 39.17], [-3.24, 0.84, 36.74], [-4.86, 2.53, 36.74], [-4.86, 2.53, 34.31], [-3.24, 0.84, 34.31], [-3.24, 0.84, 31.88], [-4.86, 2.53, 31.88], [-4.85, 2.53, 29.45], [-3.23, 0.82, 29.45], [-3.16, 0.86, 27.05], [-4.79, 2.52, 27.03], [-8.1, -0.85, 43.99], [-6.48, 4.21, 43.95], [-6.48, 4.21, 41.59], [-8.1, -0.84, 41.58], [-8.1, -0.84, 39.17], [-6.48, 4.21, 39.17], [-6.48, 4.21, 36.74], [-8.1, -0.84, 36.74], [-8.1, -0.84, 34.31], [-6.48, 4.21, 34.31], [-6.48, 4.21, 31.88], [-8.1, -0.84, 31.88], [-8.11, -0.83, 29.48], [-6.49, 4.19, 29.45], [-6.56, 4.23, 27.05], [-8.14, -0.81, 27.22], [-8.1, 2.52, 43.99], [-6.48, 0.84, 43.95], [-6.48, 0.84, 41.59], [-8.1, 2.53, 41.58], [-8.1, 2.53, 39.17], [-6.48, 0.84, 39.17], [-6.48, 0.84, 36.74], [-8.1, 2.53, 36.74], [-8.1, 2.53, 34.31], [-6.48, 0.84, 34.31], [-6.48, 0.84, 31.88], [-8.1, 2.53, 31.88], [-8.09, 2.51, 29.47], [-6.47, 0.86, 29.48], [-6.43, 0.84, 27.04], [-8.08, 2.49, 26.86]], "largest_force_eV_per_A": 0.063}, "notes_on_the_results": {"warnings": ["The slab of Sm₂O₂S carries a field, by which its levels are put 0.13 eV lower at the interface than in its middle. The values are less sure for that."]}, "run_times": ["structure search with the learned potential PET-MAD and D3 (171 atoms): 173 s on 16 vCPUs (AMD EPYC).", "r²SCAN+rVV10 potentials and edges of a bulk crystal in our DFT code, 2 runs (2 to 5 atoms): 4 to 7 s each on 16 vCPUs (AMD EPYC).", "HSE06 band edges of a bulk crystal in our DFT code (5 atoms): 22 s on 16 vCPUs (AMD EPYC).", "HSE06 band edges of a bulk crystal in our DFT code (2 atoms): 9 s on 16 vCPUs (AMD EPYC).", "r²SCAN+rVV10 relaxation of a slab in our DFT code, 3 runs (75 to 171 atoms): 116 to 1,469 s each on 16 vCPUs (AMD EPYC, Intel Xeon).", "r²SCAN+rVV10 single point of a slab in our DFT code, 3 runs (75 to 171 atoms): 58 to 337 s each on 16 vCPUs (Intel Xeon)."]}